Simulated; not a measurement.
{"title": "Diffusion of Cd through NiSi, as an interstitial", "series": ["Cd in silicides, between the sites", "Guests in NiSi, between the sites"], "method": "Plane-wave PAW DFT in our DFT code, in a neutral periodic cell of the ideal crystal, of fixed size, at 0 K, with no zero-point energy or spin–orbit coupling. The learned potential PET-MAD-S 1.6 proposed starting structures, and gives none of the values. r²SCAN relaxed them with quicker settings: a 2×2×2 k-mesh, a smearing of 0.2 eV, coarser grids, larger cores for a host's late metals, and plane waves that fade out around 390 eV. r²SCAN's energies are single points at those structures, on a 6×6×6 mesh (interpolated from a coarser one) with that cutoff at 510 eV and a search for lower electronic and magnetic states, and are extrapolated from a smearing of 0.1 eV to none. PBEsol, RPBE and optB86b-vdW gave single points on the coarse mesh, with spin only where r²SCAN has moments and with those structures stretched to each one's own lattice, and take r²SCAN's correction for the mesh.", "search": "The potential found 29 forms and tried 92 paths between them. r²SCAN then made 27 relaxations, screened the saddles that could matter by single points, and made 23 climbing-image elastic bands, from bent starts. No saddle's vibrations were calculated. The search lets the guest push out a host atom that stays near, but adds no other defect to the ideal crystal. This is diffusion through the perfect lattice, while in a real film grain boundaries are often much faster.", "definitions": "The migration barrier is the highest saddle of the lowest path found on which the guest can travel without end, over the defect's lowest form. The highest saddle over the guest's own element is the solution energy plus the barrier. The guest comes from hexagonal close-packed Cd. A relaxation volume is by how much the defect would swell the crystal at a fixed shape (which the bulk modulus also assumes), and directions are on the conventional cell's three axes.", "known_errors": "Interstitials' barriers in compounds haven't been checked against measurements. In tests, a final mesh 1.6 times as dense moved 9 barriers by 0.01 eV on average (0.4% of their size, and 0.03 eV at most), and 21 vacancies' formation energies by 0.03 eV on average (1.4% of their size, and 0.13 eV at most). Cells of twice the size moved 14 barriers by 0.09 eV on average (3.0% of their size, and 0.39 eV at most), and 12 vacancies' formation energies by 0.07 eV on average (2.3% of their size, and 0.29 eV at most). VASP in our DFT code's place moved 7 barriers by 0.01 eV on average (0.3% of their size, and 0.02 eV at most), and 4 vacancies' formation energies by 0.01 eV on average (0.3% of their size, and 0.02 eV at most). The search can miss a lower path or form. Of 53 routes that a test searched again, twice as hard and with other potentials, 4 ended with a saddle or a resting form over 0.1 eV lower, and 2 with one that much higher, by up to 23% of the barrier. ", "host": {"name": "NiSi", "structure": "MnP type", "space_group": "Pnma (62)", "r²SCAN lattice constants, Å": [5.113, 3.343, 5.57], "r²SCAN bulk modulus, GPa": 182, "supercell": "96 sites, at least 11.14 Å from their images", "formation energy, eV per atom": {"r²SCAN": -0.47, "PBEsol": -0.59, "RPBE": -0.46, "optB86b-vdW": -0.49}, "r²SCAN mean Bader charges, e": {"Ni": -0.53, "Si": 0.53}, "r²SCAN chemical potentials, in eV from the pure elements'": {"Ni-rich": {"Ni": 0.0, "Si": -0.95}, "Si-rich": {"Ni": -0.95, "Si": 0.0}}}, "values": {"migration barrier, eV": {"r²SCAN": 2.15, "PBEsol": 2.22, "RPBE": 1.96, "optB86b-vdW": 2.11}, "solution energy, eV": {"r²SCAN": 3.56, "PBEsol": 3.47, "RPBE": 3.37, "optB86b-vdW": 3.39}, "highest saddle over the guest's own element, eV": {"r²SCAN": 5.71, "PBEsol": 5.69, "RPBE": 5.33, "optB86b-vdW": 5.5}, "directions": "That barrier is for travel along [0 1 0] or any equivalent.", "migration barrier in all three dimensions, eV": {"r²SCAN": 2.54, "PBEsol": 2.58, "RPBE": 2.32, "optB86b-vdW": 2.56}, "agreement": "r²SCAN, PBEsol, RPBE and optB86b-vdW put the migration barrier from 1.96 to 2.22 eV, a spread of 12% of r²SCAN's value."}, "rates": {"about": "Each is log₁₀ of a rate in s⁻¹, as ν exp(−E/kT) with that functional's energy. ν is 5.5 THz, the frequency in a sine-shaped well of the limiting hop's r²SCAN height, length and mass. That leaves out the entropy and the number of equivalent hops, which can add two or more decades, and an error of 0.1 eV is 0.75 decades at 400 °C.", "one interstitial's passages over the highest saddle": {"100 °C": {"r²SCAN": -16.3, "PBEsol": -17.3, "RPBE": -13.7, "optB86b-vdW": -15.8}, "400 °C": {"r²SCAN": -3.4, "PBEsol": -3.9, "RPBE": -1.9, "optB86b-vdW": -3.1}, "800 °C": {"r²SCAN": 2.6, "PBEsol": 2.3, "RPBE": 3.5, "optB86b-vdW": 2.8}}}, "the lowest form, in r²SCAN": {"form": "The guest is on a site of Ni, 0.08 Å from its centre. An atom of Ni (2.5 Å from the guest) lies off the sites, 2.16 Å from an atom of Si.", "guest's nearest atoms' distances, Å": {"Si": [2.49, 2.56, 2.56, 2.7, 2.7, 2.81], "Ni": [2.51, 2.66, 2.67, 2.67, 2.76]}, "guest's Bader charge, e": 0.21, "guest's Bader volume, Å³": 14.7, "guest's moment, μB": 0.0, "relaxation volume, Å³": 25.3, "atoms around the guest (x y z from it, Å)": "Si -1.87 0.00 -1.64; Ni -1.03 -0.01 2.29; Si 1.72 1.80 -0.57; Si 1.72 -1.81 -0.57; Ni 2.55 0.00 0.75; Ni -0.08 -1.71 -2.05; Ni -0.08 1.71 -2.05; Si -1.05 2.00 1.48; Si -1.05 -2.01 1.47; Ni -2.68 0.00 0.62; Si 1.13 0.00 2.57; Ni 0.02 3.35 0.06; Ni 0.02 -3.36 0.06; Si 0.88 0.00 -3.28"}, "the highest saddle, in r²SCAN": {"on a hop in which": "an atom of Si moves 1.77 Å and an atom of Si moves 1.58 Å", "guest's nearest atoms' distances, Å": {"Ni": [2.41, 2.47, 2.51, 2.53, 2.6, 2.68], "Si": [2.56, 2.75, 2.92, 3.0, 3.04, 3.05]}, "guest's moment, μB": 0.0, "relaxation volume, Å³": 25.5, "atoms around the guest (x y z from it, Å)": "Ni 1.17 -1.76 -1.15; Ni -1.69 -1.76 -0.36; Ni -1.60 1.92 -0.29; Ni 1.12 1.98 -1.10; Si -0.15 1.77 1.84; Ni -1.75 0.10 1.92; Ni 1.02 -0.01 2.48; Si 1.93 -1.59 1.13; Si -2.49 0.10 -1.53; Si 2.07 1.81 1.19; Si -0.65 -1.60 -2.51; Si 2.60 0.14 -1.59; Si -0.66 1.83 -2.50; Si 0.08 -3.16 0.29; Ni 0.92 0.14 -3.11"}, "path": {"about": "Energies here are r²SCAN's with the quicker settings, over form A, which is the lowest with the final ones. These hops can be repeated without end, and each round advances the guest by 3.34 Å along [0 1 0] on average.", "forms": {"A": {"energy, eV": 0.0, "form": "The guest is on a site of Ni, 0.08 Å from its centre. An atom of Ni (2.5 Å from the guest) lies off the sites, 2.16 Å from an atom of Si."}, "B": {"energy, eV": 0.86, "form": "The guest is on a site of Ni, 0.16 Å from its centre. An atom of Ni (2.4 Å from the guest) lies off the sites, 2.12 Å from an atom of Si."}, "C": {"energy, eV": 1.14, "form": "The guest is on a site of Si, 0.5 Å from its centre. An atom of Si (2.4 Å from the guest) lies off the sites, 2.24 Å from an atom of Ni."}, "D": {"energy, eV": 1.26, "form": "The guest is on a site of Si, 0.14 Å from its centre. An atom of Si (4.2 Å from the guest) lies off the sites, 2.23 Å from an atom of Ni."}}, "hops": [{"from": "B", "to": "C", "in which": "an atom of Ni moves 2.01 Å, the guest moves 1.85 Å and an atom of Si moves 1.66 Å", "top, eV": 1.84}, {"from": "C", "to": "D", "in which": "an atom of Si moves 1.77 Å and an atom of Si moves 1.58 Å", "top, eV": 2.14}, {"from": "D", "to": "D", "in which": "an atom of Si moves 1.84 Å and an atom of Si moves 1.84 Å", "top, eV": 2.01}, {"from": "D", "to": "C", "in which": "an atom of Si moves 1.77 Å and an atom of Si moves 1.58 Å", "top, eV": 2.14}, {"from": "C", "to": "B", "in which": "an atom of Ni moves 2.01 Å, the guest moves 1.85 Å and an atom of Si moves 1.66 Å", "top, eV": 1.84}]}, "run_times": ["r²SCAN relaxation of the perfect supercell, in our DFT code (96 atoms): 26 s on 16 vCPUs (AMD EPYC).", "r²SCAN single points at the full cutoff, on the fine mesh with a search for lower electronic states, and on the coarse mesh, in our DFT code (96 atoms): 934 s on 16 vCPUs (AMD EPYC).", "single points in PBEsol, RPBE, optB86b-vdW, in our DFT code (96 atoms): 66 s on 8 vCPUs (AMD EPYC).", "relaxations of a reference crystal or molecule in each functional, in our DFT code, 8 runs (1 to 8 atoms): 6 to 66 s each on 8 vCPUs (AMD EPYC).", "a search for forms and paths with the learned potential PET-MAD-S 1.6, which only proposes structures, 2 runs (97 atoms): 1,176 to 1,274 s each on 8 vCPUs (AMD EPYC, Intel Xeon).", "a stretch of the search for the lowest path, which is many r²SCAN relaxations and elastic bands, in our DFT code (97 atoms): 279 s on one H100.", "r²SCAN single points at the full cutoff, on the fine mesh with a search for lower electronic states, and on the coarse mesh, in our DFT code, 10 runs (97 atoms): 36 to 57 s each on one H100.", "single points in PBEsol, RPBE, optB86b-vdW, in our DFT code (97 atoms): 48 s on one H100."]}